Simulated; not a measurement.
{"material": "P3₁21 GeO₂(10-11) on I4/mmm Sr₄P₂O(001)", "family": "junctions of semiconductors and insulators", "design": {"substrate": "Sr4P2O", "film": "GeO2 P3_121", "fit": 1}, "method": "One abrupt interface between two stoichiometric slabs in vacuum, at 0 K, with the film strained to the substrate. Indices are on the axes of each space group's standard setting. Each crystal was relaxed beforehand in r²SCAN+rVV10 in VASP. The learned potential PET-MAD ranked its faces and endings, and with D3 chose the arrangement, and but for magnetic metals and some other magnets set the film's thinning and inner displacements and each slab's far face, which DFT holds as they are. r²SCAN+rVV10 in our DFT code (PAW, 480 eV, dipole correction) relaxed up to 6 Å on each side of the interface, and the same atoms of each slab alone, for up to three pairs of endings. The values are those of the pair with the highest work of separation less the cost of its two cuts, which is the potential's less what the bare slabs gain in DFT. Band edges are those of the unstrained bulk crystals in HSE06, plus any spin–orbit shift from r²SCAN in VASP, lined up by the atoms' potentials in each slab's middle, and followed to the interface along any field there.", "check_against_measurements": {"summary": "The valence offsets were compared with published measurements on 103 pairs, whatever face was measured, and the conduction offsets on 40, many of them derived from measured gaps. They were 0.91 and 0.93 eV off (root mean square). Half of the valence offsets were within 0.38 eV, but 19 missed by over 1 eV, and the worst by 3.9 eV. Sorted afterwards, those with a face that is said to be made neutral by a partly filled plane, or with a warning of a field, did no better than predicting no change, and those with a gap of over 6 eV were about 1.2 eV off. The work and the dipole are unchecked. About a fifth of the library was added after this comparison: most of its magnets, ordered alloys and semimetals, every crystal of over 24 atoms, and those with Pr, Nd or a noble gas.", "properties": {"valence offset": {"bar": "missed, with a mean error in a change of 0.92 eV, against a bar of 0.35 and 1.76 for predicting no change", "least_change_taken_as_resolved": "0.95 eV"}, "conduction offset": {"bar": "missed, with a mean error in a change of 0.70 eV, against a bar of 0.35 and 1.42 for predicting no change", "least_change_taken_as_resolved": "0.95 eV"}}}, "known_limit": "Our DFT code often warns that a k-mesh, which is shifted off Γ, lacks the crystal's symmetry. For 107 bulk crystals with that warning, the HSE06 gaps were within 0.1 eV of VASP's. Its effect on the slabs is untested.", "warnings": ["Nothing tests how far the two crystals would react in time, or whether this interface could be grown. Other faces, endings or oxygen contents can give very different values."], "caution": "Some of these results are doubtful; see the notes after them.", "substrate": {"formula": "Sr4P2O", "space_group": "I4/mmm", "lattice_lengths_A": [4.796, 4.796, 15.947], "face": "(001)", "cells_in_the_ending": 1, "outer_planes_before_relaxing": "Sr, P at 0.6 Å, Sr₂O at 2.8 Å", "on_the_relaxed_bare_face": "each element's outermost atom lies at a depth of 0.0 Å for Sr, 0.6 Å for P and 2.6 Å for O", "hse06_gap_eV": 1.91, "r2scan_rvv10_gap_without_spin_orbit_coupling_eV": 1.52, "spin_orbit_coupling_included": true, "bare_ionisation_energy_eV": 3.77, "bare_electron_affinity_eV": 1.86}, "film": {"formula": "GeO2", "space_group": "P3_121", "lattice_lengths_A": [4.927, 4.927, 5.651], "face": "(10-11)", "cells_in_the_ending": 1, "outer_planes_before_relaxing": "O, GeO at 0.9 Å, GeO₂ at 1.3 Å, GeO at 1.8 Å", "on_the_relaxed_bare_face": "each element's outermost atom lies at a depth of 0.0 Å for O and 0.9 Å for Ge", "note": "The lattice lengths are the unstrained crystal's, and the bare levels the strained film's.", "hse06_gap_eV": 5.43, "r2scan_rvv10_gap_without_spin_orbit_coupling_eV": 4.14, "spin_orbit_coupling_included": true, "bare_ionisation_energy_eV": 9.31, "bare_electron_affinity_eV": 3.87}, "fit": "2 cells of GeO₂(10-11) on 3 of Sr₄P₂O(001), with [1-210] along [010], in 69.0 Å² and 171 atoms; the film is strained by +1.6% and −2.7% in the plane and +0.6% along its normal", "values": {"valence_offset_eV": -3.79, "conduction_offset_eV": -0.26, "work_of_separation_J_per_m2": 1.69, "shortest_distance_across_A": 2.26, "interface_dipole_eV": 1.75, "alignment": "staggered (type II), with the lower conduction edge in GeO₂ and the higher valence edge in Sr₄P₂O"}, "standard_errors": {}, "definitions": {"valence_offset_eV": "The film's valence edge less the substrate's.", "conduction_offset_eV": "The film's conduction edge less the substrate's.", "work_of_separation_J_per_m2": "The energy to part the interface into two relaxed slabs, with the film still strained.", "shortest_distance_across_A": "The shortest distance between an atom of the substrate and one of the film.", "interface_dipole_eV": "How far joining raises the film's levels against the substrate's, from where a common vacuum level puts them."}, "search": ["the learned potential PET-MAD, with D3's dispersion, relaxed 32 placings, and has a work of separation of 2.17 J/m² for this one", "Sr₄P₂O ends, before relaxing and in one cell of its face, in Sr, P at 0.6 Å, Sr₂O at 2.8 Å", "GeO₂ ends, before relaxing and in one cell of its face, in O, GeO at 0.9 Å, GeO₂ at 1.3 Å, GeO at 1.8 Å", "GeO₂ is chiral, and the search may have laid it in either hand"], "other_endings": [], "bonding": "shortest distance across 2.26 Å (Ge–P, the film's atom first); contacts within 1.17 times their covalent radii and 0.7 Å of both atoms' shortest: Ge–P 2.9 per nm² at 2.26–2.30 Å, O–Sr 14.5 per nm² at 2.30–2.93 Å, Ge–Sr 1.4 per nm² at 3.03 Å", "structure": {"cell_A": [[4.796, 0.0, 0.0], [0.0, 14.388, 0.0], [0.0, 0.0, 56.0]], "symbols": "Sr P Sr Sr O P Sr Sr P Sr Sr O P Sr Sr P Sr Sr O P Sr Sr P Sr Sr O P Sr Sr P Sr Sr O P Sr Sr P Sr Sr O P Sr Sr P Sr Sr O P Sr Sr P Sr Sr O P Sr Sr P Sr Sr O P Sr O O Ge O Ge O Ge O O O O Ge O Ge O Ge O O O O Ge O Ge O Ge O O O O Ge O Ge O Ge O O O O Ge O Ge O Ge O O O O Ge O Ge O Ge O O O O Ge O Ge O Ge O O O O Ge O Ge O Ge O O O O Ge O Ge O Ge O O O O Ge O Ge O Ge O O O O Ge O Ge O Ge O O O O Ge O Ge O Ge O O", "substrate_atoms": 63, "positions_from_the_learned_potential_A": [[0.0, 0.01, 6.56], [2.39, 2.39, 7.13], [2.4, 14.39, 9.27], [4.79, 2.4, 9.27], [4.8, 14.39, 9.15], [2.4, 2.4, 11.48], [0.0, 0.0, 12.12], [2.4, 2.4, 14.51], [4.8, 4.8, 15.14], [0.0, 2.4, 17.3], [2.4, 0.0, 17.3], [2.4, 2.4, 17.3], [0.0, 0.0, 19.45], [2.4, 2.4, 20.09], [0.0, 0.0, 22.48], [2.4, 2.4, 23.12], [2.35, 0.02, 25.1], [4.75, 2.47, 25.53], [4.72, 0.01, 25.4], [2.27, 2.88, 27.7], [4.53, 5.22, 28.28], [0.0, 4.81, 6.56], [2.39, 7.19, 7.13], [2.4, 4.8, 9.27], [4.79, 7.19, 9.27], [4.8, 4.79, 9.15], [2.4, 7.19, 11.48], [0.0, 4.8, 12.12], [2.4, 7.19, 14.51], [4.8, 9.59, 15.14], [0.0, 7.19, 17.3], [2.4, 4.8, 17.3], [2.4, 7.19, 17.3], [0.0, 4.8, 19.45], [2.4, 7.19, 20.09], [0.0, 4.8, 22.48], [2.4, 7.19, 23.12], [2.36, 4.87, 25.19], [0.01, 7.19, 25.11], [4.76, 4.74, 24.94], [2.38, 7.09, 27.06], [0.4, 8.82, 28.47], [0.0, 9.6, 6.56], [2.39, 11.98, 7.13], [2.4, 9.59, 9.27], [4.79, 11.99, 9.27], [4.8, 9.59, 9.15], [2.4, 11.99, 11.48], [0.0, 9.59, 12.12], [2.4, 11.99, 14.51], [4.8, 14.39, 15.14], [0.0, 11.99, 17.3], [2.4, 9.59, 17.3], [2.4, 11.99, 17.3], [0.0, 9.59, 19.45], [2.4, 11.99, 20.09], [0.0, 9.59, 22.48], [2.4, 11.99, 23.12], [2.48, 9.49, 25.35], [0.09, 11.92, 25.46], [0.08, 9.62, 24.92], [3.26, 11.29, 27.87], [3.83, 0.0, 28.54], [4.24, 13.61, 49.44], [2.31, 11.47, 48.7], [1.78, 1.18, 47.33], [0.15, 9.71, 48.1], [3.34, 12.87, 48.28], [2.51, 8.64, 47.58], [1.76, 10.24, 47.68], [2.21, 13.93, 47.28], [4.16, 12.21, 46.8], [1.78, 10.67, 45.96], [4.5, 8.73, 45.36], [3.87, 12.76, 45.2], [4.64, 14.32, 44.85], [0.68, 10.19, 44.73], [2.27, 13.04, 44.55], [1.47, 0.16, 44.29], [4.41, 11.43, 44.18], [1.64, 9.71, 43.37], [1.65, 0.65, 42.64], [4.4, 13.33, 41.84], [1.42, 10.16, 41.69], [2.16, 11.71, 41.35], [0.6, 0.28, 41.3], [4.55, 10.44, 41.24], [3.82, 11.98, 40.9], [2.01, 8.82, 40.75], [1.64, 14.29, 39.95], [4.04, 12.43, 39.22], [2.0, 10.72, 38.41], [1.42, 0.35, 38.27], [4.55, 9.1, 37.93], [3.0, 12.06, 37.87], [4.55, 0.63, 37.82], [1.42, 9.37, 37.47], [2.01, 13.4, 37.33], [4.04, 11.68, 36.52], [1.65, 9.82, 35.8], [2.11, 0.96, 34.73], [3.89, 12.16, 34.86], [4.62, 13.68, 34.34], [0.58, 9.44, 34.47], [2.21, 12.41, 34.47], [1.52, 13.92, 33.96], [4.47, 10.82, 33.89], [1.54, 9.01, 33.06], [1.86, 14.12, 32.25], [4.38, 12.79, 30.82], [1.49, 9.64, 31.46], [2.34, 11.14, 31.24], [0.95, 13.91, 30.81], [4.74, 9.94, 30.64], [3.7, 11.33, 30.11], [4.7, 0.98, 30.6], [1.64, 13.89, 29.25], [1.84, 6.42, 49.44], [4.71, 4.28, 48.7], [4.18, 8.37, 47.33], [2.54, 2.52, 48.1], [0.94, 5.68, 48.28], [0.11, 1.45, 47.58], [4.16, 3.04, 47.68], [4.61, 6.73, 47.28], [1.76, 5.02, 46.8], [4.18, 3.48, 45.96], [2.1, 1.53, 45.36], [1.47, 5.57, 45.2], [2.24, 7.13, 44.85], [3.08, 3.0, 44.73], [4.67, 5.85, 44.55], [3.87, 7.35, 44.29], [2.01, 4.24, 44.18], [4.04, 2.52, 43.37], [4.04, 7.85, 42.64], [2.0, 6.14, 41.84], [3.82, 2.97, 41.69], [4.55, 4.52, 41.35], [3.0, 7.47, 41.3], [2.16, 3.24, 41.24], [1.42, 4.79, 40.9], [4.41, 1.62, 40.75], [4.04, 7.1, 39.95], [1.65, 5.24, 39.22], [4.4, 3.52, 38.41], [3.82, 7.55, 38.27], [2.16, 1.9, 37.93], [0.6, 4.86, 37.87], [2.16, 7.82, 37.82], [3.82, 2.18, 37.47], [4.41, 6.21, 37.33], [1.64, 4.48, 36.52], [4.04, 2.62, 35.8], [4.32, 8.11, 34.88], [1.37, 4.94, 34.87], [2.07, 6.51, 34.56], [3.1, 2.36, 34.37], [4.51, 5.19, 34.39], [3.71, 6.71, 34.03], [2.07, 3.69, 33.87], [4.38, 2.18, 33.15], [3.72, 6.93, 32.31], [2.38, 5.33, 30.11], [4.24, 2.43, 31.44], [0.19, 3.71, 30.45], [3.11, 6.88, 30.69], [2.53, 2.62, 31.16], [1.91, 3.63, 29.87], [2.11, 8.34, 30.43], [4.5, 7.0, 29.72]], "relaxed_positions_A": [[0.0, 0.01, 6.56], [2.39, 2.39, 7.13], [2.4, 14.39, 9.27], [4.79, 2.4, 9.27], [4.8, 14.39, 9.15], [2.4, 2.4, 11.48], [0.0, 0.0, 12.12], [2.4, 2.4, 14.51], [4.8, 4.8, 15.14], [0.0, 2.4, 17.3], [2.4, 0.0, 17.3], [2.4, 2.4, 17.3], [0.0, 0.0, 19.45], [2.4, 2.4, 20.09], [0.0, 0.0, 22.48], [2.4, 2.4, 23.12], [2.35, 0.01, 25.06], [4.77, 2.47, 25.5], [4.71, 0.01, 25.43], [2.27, 2.89, 27.71], [4.54, 5.21, 28.22], [0.0, 4.81, 6.56], [2.39, 7.19, 7.13], [2.4, 4.8, 9.27], [4.79, 7.19, 9.27], [4.8, 4.79, 9.15], [2.4, 7.19, 11.48], [0.0, 4.8, 12.12], [2.4, 7.19, 14.51], [4.8, 9.59, 15.14], [0.0, 7.19, 17.3], [2.4, 4.8, 17.3], [2.4, 7.19, 17.3], [0.0, 4.8, 19.45], [2.4, 7.19, 20.09], [0.0, 4.8, 22.48], [2.4, 7.19, 23.12], [2.37, 4.89, 25.17], [0.02, 7.19, 25.1], [4.76, 4.75, 24.97], [2.41, 7.1, 27.08], [0.34, 8.8, 28.41], [0.0, 9.6, 6.56], [2.39, 11.98, 7.13], [2.4, 9.59, 9.27], [4.79, 11.99, 9.27], [4.8, 9.59, 9.15], [2.4, 11.99, 11.48], [0.0, 9.59, 12.12], [2.4, 11.99, 14.51], [4.8, 14.39, 15.14], [0.0, 11.99, 17.3], [2.4, 9.59, 17.3], [2.4, 11.99, 17.3], [0.0, 9.59, 19.45], [2.4, 11.99, 20.09], [0.0, 9.59, 22.48], [2.4, 11.99, 23.12], [2.48, 9.47, 25.32], [0.08, 11.91, 25.45], [0.08, 9.62, 24.93], [3.25, 11.31, 27.88], [3.86, 0.02, 28.47], [4.22, 13.63, 49.39], [2.29, 11.49, 48.65], [1.76, 1.19, 47.28], [0.12, 9.73, 48.05], [3.32, 12.89, 48.23], [2.49, 8.66, 47.54], [1.74, 10.25, 47.63], [2.19, 13.94, 47.23], [4.14, 12.22, 46.75], [1.76, 10.69, 45.91], [4.47, 8.74, 45.31], [3.85, 12.78, 45.15], [4.62, 14.34, 44.8], [0.66, 10.2, 44.68], [2.25, 13.05, 44.5], [1.45, 0.17, 44.25], [4.39, 11.45, 44.13], [1.62, 9.72, 43.32], [1.62, 0.67, 42.6], [4.38, 13.35, 41.79], [1.4, 10.17, 41.65], [2.14, 11.72, 41.31], [0.58, 0.3, 41.25], [4.53, 10.45, 41.19], [3.79, 12.0, 40.85], [1.99, 8.83, 40.7], [1.62, 14.31, 39.9], [4.02, 12.44, 39.17], [1.98, 10.73, 38.36], [1.4, 0.37, 38.22], [4.53, 9.11, 37.88], [2.98, 12.07, 37.82], [4.53, 0.64, 37.77], [1.4, 9.39, 37.43], [1.99, 13.41, 37.28], [4.02, 11.69, 36.48], [1.62, 9.83, 35.75], [2.09, 0.98, 34.74], [3.86, 12.17, 34.8], [4.6, 13.7, 34.34], [0.57, 9.44, 34.4], [2.18, 12.43, 34.45], [1.49, 13.94, 33.93], [4.44, 10.83, 33.86], [1.53, 9.01, 33.02], [1.86, 14.16, 32.24], [4.42, 12.78, 30.84], [1.5, 9.64, 31.4], [2.37, 11.14, 31.24], [0.96, 13.92, 30.78], [4.75, 9.93, 30.61], [3.72, 11.34, 30.09], [4.7, 0.97, 30.56], [1.7, 13.9, 29.25], [1.82, 6.43, 49.39], [4.69, 4.29, 48.65], [4.16, 8.39, 47.28], [2.52, 2.53, 48.05], [0.92, 5.69, 48.23], [0.09, 1.46, 47.54], [4.14, 3.06, 47.63], [4.58, 6.75, 47.23], [1.74, 5.03, 46.75], [4.16, 3.49, 45.91], [2.08, 1.55, 45.31], [1.45, 5.58, 45.15], [2.22, 7.14, 44.8], [3.06, 3.01, 44.68], [4.65, 5.86, 44.5], [3.85, 7.37, 44.25], [1.99, 4.25, 44.13], [4.02, 2.53, 43.32], [4.02, 7.86, 42.6], [1.98, 6.15, 41.79], [3.8, 2.98, 41.65], [4.53, 4.53, 41.31], [2.98, 7.49, 41.25], [2.14, 3.26, 41.19], [1.4, 4.81, 40.85], [4.39, 1.64, 40.7], [4.02, 7.11, 39.9], [1.62, 5.25, 39.17], [4.38, 3.54, 38.36], [3.8, 7.56, 38.22], [2.14, 1.92, 37.88], [0.58, 4.88, 37.82], [2.14, 7.84, 37.77], [3.79, 2.19, 37.43], [4.39, 6.22, 37.28], [1.62, 4.5, 36.48], [4.02, 2.64, 35.75], [4.32, 8.12, 34.86], [1.36, 4.96, 34.81], [2.07, 6.53, 34.55], [3.08, 2.36, 34.31], [4.5, 5.21, 34.34], [3.7, 6.74, 33.97], [2.06, 3.69, 33.84], [4.36, 2.16, 33.12], [3.71, 6.99, 32.28], [2.38, 5.32, 30.14], [4.23, 2.41, 31.4], [0.19, 3.71, 30.45], [3.12, 6.88, 30.63], [2.52, 2.6, 31.16], [1.91, 3.62, 29.86], [2.13, 8.35, 30.37], [4.54, 6.96, 29.71]], "largest_force_eV_per_A": 0.044}, "notes_on_the_results": {"warnings": ["Alone, the slab of GeO₂ carries a field, by which its bare levels were moved 0.25 eV.", "Alone, the slab of GeO₂ has states deep in its gap, as a face that isn't fully reconstructed does. Its bare levels, the dipole and the work may therefore be far from a real surface's, and so may the line-up where the crystals hardly bond.", "The joined cell has rearranged, moving an atom of O in GeO₂ by 1.4 Å, and another search could end elsewhere.", "Alone, the slab of GeO₂ has rearranged, moving an atom of O by 1.7 Å. Its bare levels are that slab's, and the work is measured against it."]}, "run_times": ["structure search with the learned potential PET-MAD and D3 (171 atoms): 567 s on 16 vCPUs (AMD EPYC).", "r²SCAN+rVV10 potentials and edges of a bulk crystal in our DFT code, 2 runs (7 to 9 atoms): 4 to 6 s each on 16 vCPUs (AMD EPYC).", "HSE06 band edges of a bulk crystal in our DFT code, 2 runs (7 to 9 atoms): 9 s each on 16 vCPUs (AMD EPYC).", "r²SCAN+rVV10 relaxation of a slab in our DFT code, 3 runs (63 to 171 atoms): 104 to 727 s each on 16 vCPUs (AMD EPYC).", "r²SCAN+rVV10 single point of a slab in our DFT code, 3 runs (63 to 171 atoms): 38 to 302 s each on 16 vCPUs (AMD EPYC)."]}